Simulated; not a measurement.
{"reaction": "MoOF4 + HOSiH2OSiH2OH → MoO(OSiH2OSiH2OH)F3 + HF", "site": "HOSiH2OSiH2OH stands for a pair of neighbouring silanols. The surface is silica.", "what": "Exchange. It breaks Mo–F and H–O, and makes Mo–O and H–F.", "about": "In area-selective deposition, unwanted growth often starts at a few sites or flaws of the surface that should stay bare. This is one first reaction at such a site, of a precursor, a fragment of one, an inhibitor, a co-reactant or a by-product. The second reactant is a small molecule that stands for one site of a surface, and its other groups only cap the bonds that would go on into the solid. It's free in the gas, so it lacks the solid's stiffness, crowding and neighbouring sites, and a cap that bends round and binds can set a value or a trend. Each molecule is taken as a monomer, though some dimerise, as many of Al's do. The entropies and rates are those of two free molecules, so they don't give a chance of sticking to a surface. The reaction was listed by rule, so the same pair may react faster in another way, and its molecules may never have been made. A complex may be held by a cap, and needn't be the lowest. Formulas show which atoms were joined at the start, and no multiple bonds.", "method": {"program": "PySCF 2.15.1, in Gaussian basis sets with density fitting. Elements beyond Kr have scalar-relativistic core potentials, and lighter ones no relativity.", "search": "The learned potential OrbMol-v2 searched each molecule's shapes, conformers and spins. It sought the path from random guesses with the bonds half made, and by drawing the free molecules together, and followed each saddle down on both sides. Isomers of one complex are taken to interconvert freely.", "structures": "The lowest few forms of each molecule and the lowest path's saddles were relaxed in ωB97X-D3(BJ), in def2-TZVP with def2-SVP on C and H. So were that path's intermediates, and the reactants' complex and the deepest one where the potential binds them by over 34 kJ/mol, in one whole spin. That functional also gave the harmonic vibrations (by finite differences), the dipoles, the Mayer bond orders and the Hirshfeld charges, whose free atoms are spherical, spin-restricted Hartree–Fock ones.", "energies": "Single points on those structures in def2-TZVPD, with no counterpoise correction. ωB97M-V is the main method, and each molecule has the spin that is lowest in it. Open shells are unrestricted, and so is a singlet saddle, pair's complex or molecule with a partly filled d shell, where ωB97X-D3(BJ) finds that lower. Those states were tested for stability only in that functional, from which the others start. The d⁰ molecules of Cr, Ru and Os were tested too, unless a doubt says otherwise, but are taken as open shells only where all four functionals prefer that by 8 kJ/mol or more, since exact exchange favours it. Other singlet molecules are restricted and untested. r²SCAN has no exact exchange, and usually puts barriers too low. Spin–orbit coupling is left out, but for the levels of free O, OH and halogen atoms, which are from separate first-order PBE0 runs in our DFT code.", "CCSD(T)": "On restricted Hartree–Fock orbitals with a frozen core, in def2-TZVPP, plus MP2's change on going to def2-QZVPP. It isn't extrapolated to a complete basis. Transition metals' outer s and p shells, and the d shells of Ga to Br and In to I, are correlated in these valence bases with no counterpoise correction, which overbinds their saddles and complexes (by up to 26 kJ/mol, or 39%, in a few tests in MP2).", "thermal_terms": "Ideal gases at 1 bar, of rigid rotors with unscaled harmonic vibrations, each in one conformer. The entropy of modes under about 100 cm⁻¹ is damped by Grimme's formula. All the methods share these terms.", "rates": "Transition-state theory from the free reactants over each saddle, with Eckart's tunnelling. That is in series with their meeting, as hard spheres 5 Å across, and with the products' parting, by detailed balance with such a meeting (or for a single product, with its falling apart at kT/h). They're forward rates, in the limit of high pressure, with any complex in a steady state. An error of 10 kJ/mol changes one eightfold at 300 °C. The shared entropies' error can be tenfold too, and isn't in the spread."}, "known_errors": ["Against measurements on small molecules, ωB97M-V missed three of our five marks. Its reaction enthalpies are off by 7 kJ/mol on average (8%) in 27 cases with no transition metal, which passed, and by 20 (24%) in 14 with one, which missed. Its 16 rates of abstraction are off threefold on average, which passed. Its 12 other rates are off twentyfold, and their changes between like cases by 106%, which missed. The worst are its only two of transition metals: Ti(NMe2)4 with NH3 is ten million times too slow, for no known reason, and Fe(CO)4 with H2, which changes spin, 20,000 times too fast. Its 20 activation energies are off by 7 kJ/mol (42%), which missed. In that order CCSD(T), which lacks that Ti case, is off by 6%, 16%, elevenfold, eightfold and 21%. Four more cases have no calculated rate. Nearly all the rates are of silanes and germanes, and none is of Mo, W, Ru, Rh or Ir, nor of an exchange between centres, a silylation, an addition to an oxo or a transfer of O.", "In 47 random cases with a rate, most of them small, a separate search from other random starts gave one over ten times higher in 1 (2%), by 300,000 times, and over ten times lower in 2.", "DFT refines only the potential's lowest saddle for a stage, unless that fails. ", "No site's model was checked against a measurement on a surface. So a small difference between two sites may be chance."], "molecules": {"MoOF4": {"spin": "singlet", "reacting_bonds": ["Mo–F 1.84 Å, order 0.90"], "charges_e": ["Mo +1.13"], "dipole_D": 0.24, "symmetry_number": 4}, "HOSiH2OSiH2OH": {"spin": "singlet", "reacting_bonds": ["H–O 0.97 Å, order 0.93"], "dipole_D": 2.44, "symmetry_number": 1}, "MoO(OSiH2OSiH2OH)F3": {"spin": "singlet", "reacting_bonds": ["Mo–O 1.85 Å, order 0.96"], "charges_e": ["Mo +1.05"], "dipole_D": 3.36, "symmetry_number": 1}, "HF": {"spin": "singlet", "reacting_bonds": ["H–F 0.93 Å, order 0.97"], "dipole_D": 1.9, "symmetry_number": 1}}, "reaction_enthalpy_at_298_K_kJ_mol": {"ωB97M-V": -42.9, "PW6B95-D3(BJ)": -47.7, "PBE0-D3(BJ)": -40.5, "r²SCAN-D4": -36.8, "CCSD(T)": -56.0, "range": "19.2 kJ/mol, 43% of their mean size", "signs": "agree"}, "of_which_zero_point_kJ_mol": -3.5, "reaction_entropy_at_298_K_J_mol_K": -49.9, "ωB97M-V_reaction_free_energy_at_1_bar_kJ_mol": {"100 °C": -24.3, "200 °C": -19.6, "300 °C": -15.0, "400 °C": -10.6}, "paths": [{"whole_spin": "singlet", "tries": 224, "stages": [{"saddle_between": "the reactants' complex and the products' complex, by descents on the potential, whose saddle is like this one", "imaginary_mode_cm-1": "728i", "enthalpy_over_the_free_reactants_at_298_K_kJ_mol": {"ωB97M-V": -1.1, "PW6B95-D3(BJ)": -1.7, "PBE0-D3(BJ)": -1.5, "r²SCAN-D4": -7.5, "range": "6.4 kJ/mol, of values near zero", "signs": "too near zero to tell"}, "of_which_zero_point_kJ_mol": -3.6, "entropy_at_298_K_J_mol_K": -192.7, "parting": ["Mo–F 2.20 Å, order 0.41", "H–O 1.17 Å, order 0.48"], "forming": ["Mo–O 2.03 Å, order 0.65", "H–F 1.20 Å, order 0.42"], "charge_on_the_first_reactants_atoms_e": -0.02, "structure_Å": "Mo 0.00 0.00 0.00; F 1.62 0.05 1.49; F -1.07 -1.14 0.93; F 0.98 -1.41 -0.63; F -0.58 1.38 1.09; O -0.84 0.39 -1.35; O 1.59 1.17 -0.43; H 1.97 0.77 0.60; Si 1.75 2.73 -1.06; H 3.20 2.99 -1.11; H 1.11 2.69 -2.39; O 0.97 3.77 -0.10; Si 0.97 4.10 1.52; H 1.72 5.35 1.72; H -0.44 4.20 1.95; O 1.80 2.93 2.32; H 1.37 2.09 2.52"}], "lowest_complexes_found": [{"what": "the products' complex", "enthalpy_over_the_free_reactants_at_298_K_kJ_mol": {"ωB97M-V": -81.5, "PW6B95-D3(BJ)": -82.6, "PBE0-D3(BJ)": -82.4, "r²SCAN-D4": -83.5, "range": "2.0 kJ/mol, 2% of their mean size", "signs": "agree"}, "entropy_at_298_K_J_mol_K": -183.8, "parting": ["Mo–F 2.45 Å, order 0.24", "H–O 3.07 Å, order 0.00"], "forming": ["Mo–O 1.85 Å, order 0.95", "H–F 0.99 Å, order 0.79"], "charge_on_the_first_reactants_atoms_e": -0.1}, {"what": "the reactants' complex", "enthalpy_over_the_free_reactants_at_298_K_kJ_mol": {"ωB97M-V": -78.9, "PW6B95-D3(BJ)": -76.6, "PBE0-D3(BJ)": -72.0, "r²SCAN-D4": -75.8, "range": "6.9 kJ/mol, 9% of their mean size", "signs": "agree"}, "entropy_at_298_K_J_mol_K": -176.9, "parting": ["Mo–F 1.88 Å, order 0.79", "H–O 0.97 Å, order 0.90"], "forming": ["Mo–O 2.37 Å, order 0.28", "H–F 2.65 Å, order 0.00"], "charge_on_the_first_reactants_atoms_e": -0.07}]}], "rates": {"°C": [100, 200, 300, 400], "log10_rate_constant_cm3_per_molecule_and_s": {"ωB97M-V": [-16.4, -16.3, -16.2, -16.1], "PW6B95-D3(BJ)": [-16.4, -16.3, -16.2, -16.1], "PBE0-D3(BJ)": [-16.4, -16.3, -16.2, -16.1], "r²SCAN-D4": [-15.5, -15.6, -15.6, -15.6], "range": [0.9, 0.7, 0.6, 0.5]}, "ωB97M-V_log10_chance_per_collision": [-6.8, -6.8, -6.7, -6.7], "ωB97M-V_limited_at_300_°C_by": "a saddle", "ωB97M-V_tunnelling_factor_at_the_highest_saddle": [0.98, 0.97, 0.96, 0.96]}, "doubts": ["Some of these results are doubtful; see the notes after them."], "notes_on_the_results": {"doubts": ["In the product the new group has bent back and binds the metal again (Mo–O 2.46 Å, order 0.26), which lowers its enthalpy and entropy. A surface may not allow that, unless it's by a neighbouring group of the site itself.", "The proton passes straight from the first OH. "]}, "run_times": ["search over shapes, conformers and spins, with the learned potential OrbMol-v2, 4 runs (2 to 15 atoms): 12 to 61 s each on 4 vCPUs (AMD EPYC, Intel Xeon).", "ωB97X-D3(BJ) relaxations and vibrations, and single points in four functionals, in PySCF, 2 runs (6 to 11 atoms): 175 to 267 s each on 8 vCPUs (AMD EPYC).", "ωB97X-D3(BJ) relaxations and vibrations, and single points in four functionals, in PySCF (15 atoms): 1,928 s on 16 vCPUs (AMD EPYC).", "ωB97X-D3(BJ) relaxations and vibrations, and single points in four functionals, in PySCF (2 atoms): 10 s on 4 vCPUs (AMD EPYC).", "search for a reaction's path, with the learned potential OrbMol-v2, 2 runs (17 atoms): 337 to 602 s each on 16 vCPUs (AMD EPYC, Intel Xeon).", "ωB97X-D3(BJ) saddle search and vibrations, and single points in four functionals, in PySCF (17 atoms): 1,487 s on 16 vCPUs (AMD EPYC).", "ωB97X-D3(BJ) relaxation of a complex, its vibrations, and single points in four functionals, in PySCF, 2 runs (17 atoms): 2,328 to 2,419 s each on 16 vCPUs (AMD EPYC).", "CCSD(T) in a triple-zeta basis, and MP2 in that and a quadruple-zeta one, in PySCF, 2 runs (6 to 11 atoms): 485 to 599 s each on 8 vCPUs (AMD EPYC).", "CCSD(T) in a triple-zeta basis, and MP2 in that and a quadruple-zeta one, in PySCF (15 atoms): 5,487 s on 32 vCPUs (AMD EPYC).", "CCSD(T) in a triple-zeta basis, and MP2 in that and a quadruple-zeta one, in PySCF (2 atoms): 4 s on 4 vCPUs (AMD EPYC)."]}